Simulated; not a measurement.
{"formula": "Fr2GeAs2", "space_group": "Ibam", "property": "Bader charges", "method": {"name": "r²SCAN+rVV10, with Bader's analysis of the density", "program": "our DFT code", "known_error": "In our tests on over 100 crystals, our DFT code's and VASP's mean charges of an element differed by 0.01 e in the median, and by about 0.3 e at most, in perchlorates, where our DFT code's match a calculation with all the electrons."}, "notes": ["A Bader charge is not an oxidation state: in a salt it's usually smaller, and in an alloy it also counts how the atoms share the space.", "Our own script averages the atoms' charges, and gives any maximum of the density on a bond between two like atoms of a non-metal or metalloid to those atoms.", "The values leave out spin–orbit coupling.", "The remaining notes are on the crystal's structure and ground state.", "Nearly all the compounds of Fr from which the hull is built are copies of like elements' compounds, so a missing competing phase is likelier than usual."], "caution": "The crystal's structure or ground state is in some doubt; see the notes after the results.", "structure": {"cell": {"a": 7.68, "b": 14.795, "c": 6.63}, "sites": [["Fr", "8j", 0.1662, 0.3526, 0], ["Ge", "4a", 0, 0, 0.25], ["As", "8j", 0.1597, 0.0915, 0]], "relaxed_in": "r²SCAN+rVV10", "starting_structure": "a guess, made by putting other elements into another crystal's structure, with its cell estimated from like compounds, by learned potentials and a fit to DFT's volumes"}, "values": {"mean_charges_e": {"Fr": 0.74, "Ge": 0.41, "As": -0.94}, "mean_basin_volumes_Å3": {"Fr": 45.4, "Ge": 18.1, "As": 39.6}}, "ground_state": {"method": "r²SCAN+rVV10", "program": "our DFT code", "energy_above_hull_meV_per_atom": 0, "magnetic_order": "none"}, "notes_on_the_results": {"notes": ["The remaining notes are on the crystal's structure and ground state.", "At its size, the gap in r²SCAN+rVV10 is typically 20 to 40% too narrow, by our tests, and can be under half the real one."]}, "run_times": {"this_property": ["Our DFT code, r²SCAN+rVV10 single point with Bader charges (10 atoms, 120 k-points): 88 s on 4 vCPUs (Intel Xeon)."]}}